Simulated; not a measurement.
{"formula": "NaAcTiO4", "space_group": "P4/nmm", "property": "effective masses", "method": {"name": "r²SCAN without spin–orbit coupling or phonons, as the bare bands' conductivity masses, averaged over each edge's carriers at 300 K", "program": "The DFT code and BoltzTraP2 26.3.1", "known_error": "In our tests against HSE06 with spin–orbit coupling, r²SCAN's mean masses were 8% off for the electrons of 12 semiconductors and 13% off for the holes of nine, which were mostly too light."}, "notes": ["A carrier's mass is the harmonic mean over directions.", "The distance to the next band is the least at one k-point, among the states within 0.1 eV of the edge.", "Spin–orbit coupling on its heavy atoms can change the masses markedly.", "Values are capped at 50 mₑ. A heavier mass is only rough, and the interpolation's noise can make it far too light.", "Coordinates of k are in the reciprocal axes of the conventional cell.", "The remaining notes are on the crystal's structure and ground state.", "The gap in r²SCAN is typically 20 to 30% too narrow, by our tests."], "structure": {"origin_choice": 2, "cell": {"a": 3.794, "c": 13.438}, "sites": [["Na", "2c", 0.25, 0.25, 0.0831], ["Ac", "2c", 0.25, 0.25, 0.3854], ["Ti", "2c", 0.25, 0.25, 0.7848], ["O", "2c", 0.25, 0.25, 0.5749], ["O", "2c", 0.25, 0.25, 0.9135], ["O", "4f", 0.75, 0.25, 0.2501]], "relaxed_in": "r²SCAN", "starting_structure": "a guess, made by putting other elements into another crystal's structure, and relaxing or resizing it with learned potentials"}, "values": {"electron_mass_mₑ": 0.93, "electron_masses_by_direction_mₑ": {"in the ab plane": 0.62, "along c": "over 50"}, "electron_density_of_states_mass_mₑ": 2.5, "effective_density_of_conduction_states_at_300_K_per_cm3": 9.7e+19, "conduction_bottom_at": "Γ", "distance_to_the_next_conduction_band_eV": 0.0, "hole_mass_mₑ": 2.4, "hole_masses_by_direction_mₑ": {"in the ab plane": 1.6, "along c": "over 50"}, "hole_density_of_states_mass_mₑ": 7.6, "effective_density_of_valence_states_at_300_K_per_cm3": 5.3e+20, "valence_top_at": "near k = (0.44, 0.44, 0.08)", "distance_to_the_next_valence_band_eV": 0.0}, "ground_state": {"method": "r²SCAN", "program": "dft", "energy_above_hull_meV_per_atom": 5, "magnetic_order": "none"}, "notes_on_the_results": {"notes": ["Electrons, whose edge lies at Γ: 0.62 mₑ in the ab plane and over 100000 along c, with a harmonic mean of 0.93. Their density-of-states mass, with all bands and valleys, is 2.46 mₑ. Two bands meet at the edge, to within 5 meV.", "Holes, whose edge lies at a point near k = (0.44, 0.44, 0.08): 1.62 mₑ in the ab plane and over 400 along c, with a harmonic mean of 2.42. Their density-of-states mass, with all bands and valleys, is 7.61 mₑ. At the edge's own wavevector, the next band lies 0.04 eV lower. Among the states within 0.1 eV of the edge, that vertical distance falls to zero."]}, "run_times": {"this_property": ["r²SCAN single point with band energies, 2 runs (14 atoms, 50 k-points): 12 s (bands at 2 k-points) and 15 s (bands at 40 k-points) on 4 vCPUs (Intel Xeon).", "r²SCAN single point with band energies, 4 runs (14 atoms, 50 k-points): from 13 s (bands at 195 k-points) to 24 s (bands at 320 k-points) on 16 vCPUs (Intel Xeon), summing to 69 s.", "BoltzTraP2, band interpolation and Boltzmann transport (14 atoms, 8 bands, 437 irreducible k-points): 4 s on 4 vCPUs (Intel Xeon).", "Together these used 20 vCPU-minutes."]}}